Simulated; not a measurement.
{"formula": "Sc4IrGe8", "space_group": "Pmm2", "property": "Bader charges", "method": {"name": "r²SCAN, with Bader's analysis of the density", "program": "our DFT code", "known_error": "In our tests on over 100 crystals, our DFT code's and VASP's mean charges of an element differed by 0.01 e in the median, and by about 0.3 e at most, in perchlorates, where our DFT code's match a calculation with all the electrons."}, "notes": ["Sites are numbered by element in the order of the structure's list, and are given only where an element's atoms differ by 0.05 e or more.", "A Bader charge is not an oxidation state: in a salt it's usually smaller, and in an alloy it also counts how the atoms share the space.", "Our own script averages the atoms' charges, and gives any maximum of the density on a bond between two like atoms of a non-metal or metalloid to those atoms.", "Electrons between the atoms, as in an electride, count as an atom's unless the density has a maximum there.", "The values leave out spin–orbit coupling."], "values": {"mean_charges_e": {"Sc": 1.54, "Ir": -1.42, "Ge": -0.59}, "charges_of_unlike_sites_e": {"Sc1": 1.51, "Sc2": 1.5, "Sc3": 1.51, "Sc4": 1.64, "Ge1": -0.56, "Ge2": -0.78, "Ge3": -0.88, "Ge4": -0.13, "Ge5": -0.8, "Ge6": -0.11, "Ge7": -0.91, "Ge8": -0.58}, "mean_basin_volumes_Å3": {"Sc": 11.5, "Ir": 22.9, "Ge": 21.2}}, "structure": {"cell": {"a": 3.86, "b": 3.941, "c": 15.659}, "sites": [["Sc", "1a", 0, 0, 0], ["Sc", "1b", 0, 0.5, 0.482], ["Sc", "1c", 0.5, 0, 0.2016], ["Sc", "1d", 0.5, 0.5, 0.6924], ["Ir", "1a", 0, 0, 0.7755], ["Ge", "1a", 0, 0, 0.3424], ["Ge", "1a", 0, 0, 0.624], ["Ge", "1b", 0, 0.5, 0.1588], ["Ge", "1b", 0, 0.5, 0.8685], ["Ge", "1c", 0.5, 0, 0.5203], ["Ge", "1c", 0.5, 0, 0.8711], ["Ge", "1d", 0.5, 0.5, 0.0522], ["Ge", "1d", 0.5, 0.5, 0.3393]], "relaxed_in": "r²SCAN", "starting_structure": "a guess, made by putting other elements into a known structure and scaling its cell"}, "ground_state": {"method": "r²SCAN", "program": "our DFT code", "energy_above_hull_meV_per_atom": 109, "magnetic_order": "none"}, "run_times": {"this_property": ["Our DFT code, r²SCAN single point with Bader charges (13 atoms, 392 k-points): 28 s on 16 vCPUs (AMD EPYC)."]}}